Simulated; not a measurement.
{"formula": "Li2SrGeO4", "space_group": "P3_121", "property": "orbital make-up of the electronic states", "method": {"name": "r²SCAN, with Löwdin's projections of the states", "program": "our DFT code", "known_error": "In our tests on 61 crystals, our DFT code and VASP agreed within 0.05 eV on a centre and 1 point on a share nine times in ten, but another choice of orbitals often changes a share by 10 to 60% of itself, and typically moves a centre by 0.1 eV, or by 0.3 for an early metal's d and 0.7 for a metal's p."}, "notes": ["Our DFT code projects the states on free atoms' orbitals, made orthogonal by Löwdin's method, and our own script averages over energy, so counts and shares are approximate.", "A shell's centre is the mean energy of the middle 80% of its filled states, over all its element's atoms, and its marks are the means around their 10% and 90% points. Its count includes its share of the bonds, so a formally empty shell has one too.", "What a shell has below the lowest energy that is counted, as in the 2s bands of N, O and F, is left out, so its count can be short.", "Energies are from the valence-band top, and states are counted down to −12 eV, or −17 for Ge 4s. A shell may have gaps between its marks, so its centre is a mean and needn't be a level. Weight in a distant band can pull a mark far out, and the centre too.", "The shares of the highest filled and the lowest empty state are means over any states that are degenerate with them. Those within 0.3 eV can differ, since a flatter band nearby can outweigh that state.", "The empty d shell of Sr is projected on for the shares, and not for the counts.", "The d shell of Sr is wide enough to take in part of the neighbours' states, so its weight in the filled states can be too high.", "The remaining notes are on the crystal's structure and ground state.", "The gap in r²SCAN is typically 20 to 30% too narrow, by our tests."], "caution": "Some of these results are doubtful; see the notes after them.", "structure": {"cell": {"a": 5.115, "c": 12.643}, "sites": [["Li", "6c", 0.0692, 0.4127, 0.4205], ["Sr", "3a", 0.415, 0, "1/3"], ["Ge", "3b", 0.2824, 0, "5/6"], ["O", "6c", 0.0453, 0.5069, 0.055], ["O", "6c", 0.0834, 0.7611, 0.4978]], "relaxed_in": "r²SCAN", "starting_structure": "a guess, made by putting other elements into another crystal's structure, and relaxing or resizing it with learned potentials"}, "values": {"filled_shells": {"Ge 4s": {"electrons_per_atom": 0.5, "centre_eV": -5.8, "lower_mark_eV": -6.4, "upper_mark_eV": -5.6}, "Ge 4p": {"electrons_per_atom": 1.0, "centre_eV": -3.03, "lower_mark_eV": -3.5, "upper_mark_eV": -2.2}, "O 2p": {"electrons_per_atom": 5.2, "centre_eV": -1.36, "lower_mark_eV": -3.8, "upper_mark_eV": -0.2}}, "shares_within_0.3_eV_of_the_valence_band_top_percent": {"O 2p": 96, "Sr 4d": 1, "the rest": 2}, "shares_within_0.3_eV_of_the_conduction_band_bottom_percent": {"O 2p": 12, "Sr 4d": 11, "Ge 4s": 5, "Ge 4p": 1, "the rest": 71}, "shares_of_the_highest_filled_state_percent": {"O 2p": 97, "Sr 4d": 1, "the rest": 2}, "shares_of_the_lowest_empty_state_percent": {"Sr 4d": 10, "O 2p": 9, "Ge 4s": 5, "the rest": 76}}, "ground_state": {"method": "r²SCAN", "program": "our DFT code", "energy_above_hull_meV_per_atom": 0, "magnetic_order": "none"}, "notes_on_the_results": {"notes": ["The rest of the states lies in shells that aren't named, such as most elements' outer s, or in no orbital, as between the atoms. At the conduction-band bottom it is so large that the named shells are a poor description. Most metals' empty p shells aren't projected on, so their neighbours' counts and shares take in part of that weight."]}, "run_times": {"this_property": ["Our DFT code, r²SCAN single point with density of states, 2 runs (24 atoms, 108 k-points, 845-point k-mesh for the density of states): 28 to 38 s each on 16 vCPUs (AMD EPYC).", "Of these, the runs added for the analysis of the shells (methods run: r²SCAN) used 7.5 vCPU-minutes.", "Of these, the runs added for the analysis of the band edges (methods run: r²SCAN) used 10 vCPU-minutes.", "A calculation may also rest on runs that weren't added for it."]}}